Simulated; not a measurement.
{"film": "amorphous In–Ti oxide (In:Ti = 5:1)", "defect": "an oxygen vacancy", "series": "Oxygen vacancies in amorphous In–Ti oxide (In:Ti = 5:1), from site to site", "method": "Plane-wave PAW DFT in our DFT code, at the one k-point (¼, ¼, ¼) and at the film's own fixed lattice. r²SCAN found the structures, with the middle of a smooth cutoff at 330 eV in the searches and then at 540 eV. HSE06, DD-PBE0 and HISS are single points at those structures, at 510 eV. DD-PBE0 has 1/ε∞ = 0.24 of exact exchange, by the film's calculated ε∞, and HISS is a double range-separated hybrid. An even number of electrons was relaxed without spin, and then tested for a lower magnetic state in r²SCAN, but in the hybrids' single points only at saddles with a narrow gap, and where Ti has about a fifth or more of r²SCAN's highest filled level. \"HSE06, relaxed\" is no single point, but has each structure converged again in HSE06. At each charge DFT relaxed starting structures about the site, and for a full shell that stayed there a learned potential proposed more. The lowest form at the site was taken, which needn't be the lowest in the cell. Where hops were searched, it then settled, step by step, into any lower minimum that it reaches with its electrons kept, either over less than 0.2 eV or, if that minimum is no hop away, by a way no higher than its lowest hop. Values are for the settled form unless they say otherwise. No search was made for single electrons on one or two Ti ions, which r²SCAN may not hold. A vacancy lies at that O site of the perfect film which is left over when all O are matched to those by the least movement, so it can move while trapped electrons stay on some of the same metals. An ionised one often settles at another site, and its main level then includes that move. Annealing, which wasn't done, would let an ionised one find lower sites and the glass close up further about it, and so raise its levels. Where no other start held two electrons, some moved metals or an O by 1 to 3 Å to make room for them, and how fast such a form arises is unknown. A hop moves an O or H by over 1.5 Å to another site, or changes what an H is bonded to. It keeps any trapped electrons at every minimum and saddle on its way, and in r²SCAN has a barrier back of at least 0.15 eV. Its barrier is r²SCAN's highest saddle over the start, with no zero-point energy or correction for images. Where it has several, those within 0.1 eV of that one were tested too, and some lower ones, as where its prefactor is large. Its rate adds the waiting time over any of them that lengthens the wait by a quarter or more in some method. An untested one may still be the slowest. A rate is along that one way, and counts no time in any minimum but the start. A hop's end may fall further. A single hop may be undone, so these aren't the activation energies of diffusion. Climbing-image nudged elastic bands (NEBs) ran towards the likeliest neighbouring minima. A saddle was sought at each hump, and any that converged was relaxed down both sides, until saddles, or NEBs with no hump, joined the two ends, or a few rounds had run. The lowest hops found are given, with each sort of end in turn. Rates are from harmonic transition-state theory with quantum modes and no thermal expansion, times Skodje and Truhlar's tunnelling factor for a parabolic barrier. A prefactor is one saddle's rate divided by exp(−barrier/kT), so it includes the zero-point energy, which the barrier leaves out. Every method's rate has r²SCAN's prefactor, in which any other mode within 15 cm⁻¹ of zero counts as 15. The modes are the whole cell's, at the lower cutoff. Structures and charges are r²SCAN's. A metal counts as bonded to O and to H within 2.65 and 2.45 Å for In and 2.55 and 2.3 Å for Ti. A bond to O is broken or made if it passes that by 0.15 Å on both sides. Coordinates are in Å from the O, the vacant site, the H or the middle of two H.", "film's_making": "The film is modelled by 6 cubic and periodic cells of 155 atoms, with no surface and no hydrogen of their own. They're fully oxidised (In at +3, Ti at +4), so no cation dopes them, and they have no carriers. A learned potential cooled each from a melt, at 30 K/ps from 1,900 to 700 K, at no pressure. Its cations began mixed at random, and cells so small can't show whether they would separate. 1 more of this film's cells was dropped for beginning to crystallise. r²SCAN relaxed the cells to zero pressure, though a cube keeps a shear stress, mostly of 1 to 2 GPa, and aged them: it put a vacancy (neutral, and +2) or a proton at each O, or a hydride beside each metal atom, relaxed, undid that and relaxed again, and kept forms that were over 0.04 eV lower with no O–O or metal–metal bond. A wider search can still find lower ones. A sputtered or ALD film isn't made so, and its structure may differ.", "known_errors": "A random sample of defects was repeated, across some tens of amorphous oxides of In or Sn with various other cations. At the same structures, 55 r²SCAN barriers differed in VASP by 0.04 eV (root mean square; 5% of their mean). Against the RPA at the same structures, 227 barriers differed by 14% of their mean in r²SCAN, 8% in HSE06, 7% in DD-PBE0 and 18% in HISS (root mean squares). On average r²SCAN's were 7% lower, and HISS's 7% higher. The following tests are of the same methods in amorphous In–Ga–Zn oxides, and not in this film. At 34 sites r²SCAN's search was repeated with twice the effort and another seed. Of their 50 lowest barriers, 37 stayed within 0.05 eV. The rest moved by a median of 24%, and three several-fold, mostly as the defect began in another form. At the full cutoff and with opposite finite differences, 12 hops' r²SCAN prefactors moved by 0.08 of a decade (root mean square; 20%), but the harmonic approximation itself wasn't tested. Converged again in cells eight times as large, in r²SCAN at the lower cutoff, 61 barriers moved by 0.10 eV (root mean square; 12% of their mean), and most where the defect rearranges the film widely. Nine more had saddles whose filled level lay over r²SCAN's conduction edge or within 0.3 eV of it, and at least four of those ionised. Even with their electrons kept at the defect, the nine fell by 25% on average (17% in HSE06 at those structures), and two by over 75%. ", "lab_check": "Nothing that this method gives for defects in this film has been checked against measurements. Against six measured amorphous oxides with Sn or Mg, HSE06's gaps were on average 31% too narrow, and HISS's and DD-PBE0's 12 and 15% off (root mean squares). What follows is of the same method in oxides of In, Ga and Zn alone. We found no measured barrier or rate that is known to be this defect's, so these values are unchecked. Models of films' anneals and transistors' drift that were built on like calculations have missed their tests against measurements.", "cell": {"atoms": "In50 Ti10 O95", "side_Å": 12.6, "film's_density_g/cm³": 6.37}, "site": "cell 4, site 104 (InTi2), an O that was chosen at random, apart from its cell's others", "charges": [{"charge": "+2", "start": {"vacant_O_site_in_the_perfect_film,_which_isn't_the_chosen_one": {"its_metals_(and_how_many_O_each_has)": "Ti at 1.82 Å (5 O), Ti at 2.02 Å (7 O), In at 2.41 Å (6 O)", "Bader_charge_e": -1.19, "electron's_potential_energy_over_the_mean_at_O_eV": -0.16}}, "search": "20 relaxations at neighbouring places, 20 NEBs and 20 saddles", "hops": [{"hop": "the vacancy moves", "saddles_on_the_way": 2, "at_the_highest": "a rearrangement on the way", "film's_change": {"furthest_move": "O by 1.63 Å", "move_over_0.5_Å": "8 O, 3 In and 2 Ti", "bonds_broken": "4 In–O and 2 Ti–O", "bonds_made": "5 In–O and 1 Ti–O"}, "saddle": {"its_unstable_mode_moves_most": "O", "moving_O's_metals": "Ti at 1.85 Å (5 O), In at 2.02 Å (5 O), In at 2.06 Å (6 O)", "atoms_within_3.5_Å_of_the_moving_O_xyz": "O 0.00 0.00 0.00; Ti 0.24 1.64 0.83; In -0.11 -0.38 -1.98; In -0.08 -1.31 1.58; O -1.16 2.30 -0.12; O 1.10 0.26 2.34; O -2.26 -0.79 -1.46; O 1.95 -0.62 -1.95; O 1.35 -2.64 0.78; In -2.92 1.04 -0.37; O -1.45 -2.77 0.77; O 1.25 3.05 0.35; O -1.64 -0.57 2.86; O -0.31 2.42 2.44", "imaginary_wavenumber_cm⁻¹": 32}, "end": {"metals_about_the_emptied_site": "In3Ti"}, "end_over_the_start_eV": {"r²SCAN": 0.45, "HSE06": 0.38, "DD-PBE0": 0.38, "HISS": 0.4, "HSE06, relaxed": 0.38}, "barrier_eV": {"r²SCAN": 0.63, "HSE06": 0.63, "DD-PBE0": 0.63, "HISS": 0.68}, "barrier's_range_across_methods": {"eV": 0.06, "percent_of_their_mean": 9}, "zero-point_change_eV": 0.02, "rates": {"100 °C": {"prefactor_THz": 0.21, "log10_of_the_rate_per_second": {"r²SCAN": 2.8, "HSE06": 2.9, "DD-PBE0": 2.8, "HISS": 2.1}, "range_in_decades": 0.8}, "250 °C": {"prefactor_THz": 0.23, "log10_of_the_rate_per_second": {"r²SCAN": 5.3, "HSE06": 5.3, "DD-PBE0": 5.3, "HISS": 4.8}, "range_in_decades": 0.5}, "400 °C": {"prefactor_THz": 0.24, "log10_of_the_rate_per_second": {"r²SCAN": 6.7, "HSE06": 6.7, "DD-PBE0": 6.7, "HISS": 6.3}, "range_in_decades": 0.4}}, "notes": ["At the saddle, a run in relaxed HSE06 failed."]}, {"hop": "the vacancy moves", "saddles_on_the_way": 1, "film's_change": {"furthest_move": "O by 1.90 Å", "move_over_0.5_Å": "10 O, 2 In and 1 Ti", "bonds_broken": "8 In–O and 1 Ti–O", "bonds_made": "8 In–O and 1 Ti–O"}, "saddle": {"its_unstable_mode_moves_most": "O", "moving_O's_metals": "Ti at 1.96 Å (6 O), In at 2.25 Å (6 O), In at 2.29 Å (5 O)", "atoms_within_3.5_Å_of_the_moving_O_xyz": "O 0.00 0.00 0.00; Ti -1.92 0.40 -0.02; In 1.39 -0.10 -1.76; In 0.93 1.90 0.88; O -1.28 0.69 1.99; O -1.74 0.41 -1.95; Ti -1.02 -2.41 0.43; O 2.58 0.94 -0.18; O -2.37 -1.48 -0.50; In 0.24 -0.67 2.94; O 0.23 -1.69 -2.60; O 0.59 -3.07 0.30; O -1.36 -1.96 2.15; O 1.61 1.03 2.59; In 3.02 -0.77 1.04; O -2.32 2.32 -0.18; O 2.67 -1.68 -0.94", "imaginary_wavenumber_cm⁻¹": 83}, "end": {"metals_about_the_emptied_site": "In3Ti"}, "end_over_the_start_eV": {"r²SCAN": -0.23, "HSE06": -0.13, "DD-PBE0": -0.14, "HISS": -0.07, "HSE06, relaxed": -0.15}, "barrier_eV": {"r²SCAN": 0.67, "HSE06": 0.58, "DD-PBE0": 0.59, "HISS": 0.49, "HSE06, relaxed": 0.59}, "barrier's_range_across_methods": {"eV": 0.18, "percent_of_their_mean": 30}, "zero-point_change_eV": 0.03, "rates": {"100 °C": {"prefactor_THz": 1.1, "log10_of_the_rate_per_second": {"r²SCAN": 3.0, "HSE06": 4.2, "DD-PBE0": 4.0, "HISS": 5.4, "HSE06, relaxed": 4.1}, "range_in_decades": 2.4}, "250 °C": {"prefactor_THz": 1.4, "log10_of_the_rate_per_second": {"r²SCAN": 5.7, "HSE06": 6.6, "DD-PBE0": 6.4, "HISS": 7.4, "HSE06, relaxed": 6.5}, "range_in_decades": 1.7}, "400 °C": {"prefactor_THz": 1.6, "log10_of_the_rate_per_second": {"r²SCAN": 7.2, "HSE06": 7.8, "DD-PBE0": 7.8, "HISS": 8.5, "HSE06, relaxed": 7.8}, "range_in_decades": 1.3}}}, {"hop": "the vacancy moves", "saddles_on_the_way": 2, "film's_change": {"furthest_move": "O by 2.79 Å", "move_over_0.5_Å": "6 O", "bonds_broken": "5 In–O and 2 Ti–O", "bonds_made": "5 In–O and 3 Ti–O"}, "saddle": {"its_unstable_mode_moves_most": "O", "moving_O's_metals": "Ti at 1.87 Å (6 O), Ti at 2.00 Å (5 O), In at 2.30 Å (6 O)", "atoms_within_3.5_Å_of_the_moving_O_xyz": "O 0.00 0.00 0.00; Ti 0.49 -0.23 -1.79; Ti 0.12 1.60 1.20; In -1.31 -1.49 1.16; O -1.12 0.54 2.07; O -0.53 1.78 -1.92; O 1.97 -1.31 -1.27; O -0.47 -1.94 -1.81; O 0.71 -2.71 0.65; O 1.58 2.60 0.00; In -2.41 1.81 -0.87; In 2.47 -1.51 1.22; O -1.21 2.87 0.70; Ti 1.05 -2.92 -1.14; O 1.89 0.79 -2.60; O 1.98 -0.33 2.79", "imaginary_wavenumber_cm⁻¹": 61}, "end": {"metals_about_the_emptied_site": "In2Ti"}, "end_over_the_start_eV": {"r²SCAN": 0.14, "HSE06": 0.27, "DD-PBE0": 0.26, "HISS": 0.41, "HSE06, relaxed": 0.21}, "barrier_eV": {"r²SCAN": 0.97, "HSE06": 1.04, "DD-PBE0": 1.04, "HISS": 1.14, "HSE06, relaxed": 1.03}, "barrier's_range_across_methods": {"eV": 0.18, "percent_of_their_mean": 17}, "zero-point_change_eV": -0.03, "rates": {"100 °C": {"prefactor_THz": 32.0, "log10_of_the_rate_per_second": {"r²SCAN": 0.4, "HSE06": -0.6, "DD-PBE0": -0.5, "HISS": -1.9, "HSE06, relaxed": -0.4}, "range_in_decades": 2.4}, "250 °C": {"prefactor_THz": 30.0, "log10_of_the_rate_per_second": {"r²SCAN": 4.2, "HSE06": 3.4, "DD-PBE0": 3.5, "HISS": 2.5, "HSE06, relaxed": 3.5}, "range_in_decades": 1.7}, "400 °C": {"prefactor_THz": 29.0, "log10_of_the_rate_per_second": {"r²SCAN": 6.2, "HSE06": 5.7, "DD-PBE0": 5.7, "HISS": 4.9, "HSE06, relaxed": 5.7}, "range_in_decades": 1.3}}}]}], "note_on_the_runs": "A run of rough relaxations has up to four, with the time of all and the steps of the longest.", "run_times": ["rough r²SCAN relaxations of a search, in our DFT code, 8 runs (154 atoms): 130 to 1,322 s each on 4 vCPUs (AMD EPYC, AMD EPYC 9755, Intel Xeon).", "rough r²SCAN bands, with their saddles and descents, in our DFT code, 20 runs (154 atoms): 236 to 5,928 s each on 4 vCPUs (AMD EPYC, AMD EPYC 9755, Intel Xeon).", "r²SCAN saddle search and single point, in our DFT code, 3 runs (154 atoms): 336 to 521 s each on 8 vCPUs (AMD EPYC 9755).", "single points in HSE06, DD-PBE0, HISS, with the search for lower states, in our DFT code, 6 runs (154 atoms): 40 to 145 s each on one H100.", "r²SCAN relaxation and single point, in our DFT code, 3 runs (154 atoms): 311 to 429 s each on 8 vCPUs (AMD EPYC 9755).", "HSE06 relaxation and single point, in our DFT code, 3 runs (154 atoms): 21 to 52 s each on one H100.", "the whole cell's rough r²SCAN force constants, by finite differences, in our DFT code, 4 runs (154 atoms): 132 to 209 s each on one H100.", "HSE06 saddle search and single point, in our DFT code, 2 runs (154 atoms): 31 to 50 s each on one H100."]}